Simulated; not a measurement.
{"material": "R3m Sb₂TeSe₂(0001) on C2/m As₂Te₃(001)", "family": "junctions of semiconductors and insulators", "design": {"substrate": "As2Te3", "film": "Sb2TeSe2", "fit": 1}, "method": "One abrupt interface between two stoichiometric slabs in vacuum, at 0 K, with the film strained to the substrate. Indices are on the axes of each space group's standard setting. Each crystal was relaxed beforehand in r²SCAN+rVV10 in VASP. The learned potential PET-MAD ranked its faces and endings, and with D3 chose the arrangement, and but for magnetic metals and some other magnets set the film's thinning and inner displacements and each slab's far face, which DFT holds as they are. r²SCAN+rVV10 in our DFT code (PAW, 480 eV, dipole correction) relaxed up to 6 Å on each side of the interface, and the same atoms of each slab alone, for up to three pairs of endings. The values are those of the pair with the highest work of separation less the cost of its two cuts, which is the potential's less what the bare slabs gain in DFT. Band edges are those of the unstrained bulk crystals in HSE06, plus any spin–orbit shift, lined up by the atoms' potentials in each slab's middle, and followed to the interface along any field there. The spin–orbit shifts of As₂Te₃ and Sb₂TeSe₂ are HSE06's own, on that build. They're how far the whole zone's edges move, against the mean potential, when the coupling is turned on. A bare slab's levels follow its field only until a band edge reaches the Fermi level, but the dipole follows it all the way, as the joined cell's levels do.", "check_against_measurements": {"summary": "The valence offsets were compared with published measurements on 103 pairs, whatever face was measured, and the conduction offsets on 40, many of them derived from measured gaps. They were 0.91 and 0.93 eV off (root mean square). Half of the valence offsets were within 0.38 eV, but 19 missed by over 1 eV, and the worst by 3.9 eV. Sorted afterwards, those with a face that is said to be made neutral by a partly filled plane, or with a warning of a field, did no better than predicting no change, and those with a gap of over 6 eV were about 1.2 eV off. The work and the dipole are unchecked. About a fifth of the library was added after this comparison: most of its magnets, ordered alloys and semimetals, every crystal of over 24 atoms, and those with Pr, Nd or a noble gas.", "properties": {"valence offset": {"bar": "missed, with a mean error in a change of 0.92 eV, against a bar of 0.35 and 1.76 for predicting no change", "least_change_taken_as_resolved": "0.95 eV"}, "conduction offset": {"bar": "missed, with a mean error in a change of 0.70 eV, against a bar of 0.35 and 1.42 for predicting no change", "least_change_taken_as_resolved": "0.95 eV"}}}, "known_limit": "Our DFT code often warns that a k-mesh, which is shifted off Γ, lacks the crystal's symmetry. For 107 bulk crystals with that warning, the HSE06 gaps were within 0.1 eV of VASP's. Its effect on the slabs is untested.", "warnings": ["Nothing tests how far the two crystals would react in time, or whether this interface could be grown. Other faces, endings or oxygen contents can give very different values."], "caution": "Some of these results are doubtful; see the notes after them.", "substrate": {"formula": "As2Te3", "space_group": "C2/m", "lattice_lengths_A": [14.653, 4.022, 10.022], "face": "(001)", "cells_in_the_ending": 1, "outer_planes_before_relaxing": "As, Te at 1.0 Å, Te at 1.5 Å, As at 3.0 Å", "on_the_relaxed_bare_face": "each element's outermost atom lies at a depth of 0.0 Å for As and 0.8 Å for Te", "hse06_gap_eV": 0.58, "r2scan_rvv10_gap_without_spin_orbit_coupling_eV": 0.57, "spin_orbit_coupling_included": true, "bare_ionisation_energy_eV": 4.82, "bare_electron_affinity_eV": 4.24}, "film": {"formula": "Sb2TeSe2", "space_group": "R3m", "lattice_lengths_A": [4.113, 4.113, 29.757], "face": "(0001)", "cells_in_the_ending": 1, "outer_planes_before_relaxing": "Te, Sb at 1.8 Å", "on_the_relaxed_bare_face": "each element's outermost atom lies at a depth of 0.0 Å for Te, 1.8 Å for Sb and 3.6 Å for Se", "note": "The lattice lengths are the unstrained crystal's, and the bare levels the strained film's.", "hse06_gap_eV": 0.33, "r2scan_rvv10_gap_without_spin_orbit_coupling_eV": 0.57, "spin_orbit_coupling_included": true, "bare_ionisation_energy_eV": null, "bare_electron_affinity_eV": null}, "fit": "4 cells of Sb₂TeSe₂(0001) on 2 of As₂Te₃(001), with [1-210] along [010], in 58.9 Å² and 120 atoms; the film is strained by +2.8% and −2.2% in the plane and +0.0% along its normal", "values": {"valence_offset_eV": -0.28, "conduction_offset_eV": -0.53, "work_of_separation_J_per_m2": 0.3, "shortest_distance_across_A": 3.4, "interface_dipole_eV": -0.18, "alignment": "staggered (type II), with the lower conduction edge in Sb₂TeSe₂ and the higher valence edge in As₂Te₃"}, "standard_errors": {"valence_offset_eV": 0.1, "conduction_offset_eV": 0.1, "interface_dipole_eV": 0.1}, "definitions": {"valence_offset_eV": "The film's valence edge less the substrate's.", "conduction_offset_eV": "The film's conduction edge less the substrate's.", "work_of_separation_J_per_m2": "The energy to part the interface into two relaxed slabs, with the film still strained.", "shortest_distance_across_A": "The shortest distance between an atom of the substrate and one of the film.", "interface_dipole_eV": "How far joining raises the film's levels against the substrate's, from where a common vacuum level puts them.", "standard_errors": "Rough allowances for tied endings, a field in a slab, charge in r²SCAN's bands or a semimetal's gap on the k-mesh. They aren't statistical, and leave out the method's own error."}, "search": ["the learned potential PET-MAD, with D3's dispersion, relaxed 32 placings, and has a work of separation of 0.31 J/m² for this one", "As₂Te₃ ends, before relaxing and in one cell of its face, in As, Te at 1.0 Å, Te at 1.5 Å, As at 3.0 Å", "Sb₂TeSe₂ ends, before relaxing and in one cell of its face, in Te, Sb at 1.8 Å"], "other_endings": [], "bonding": "shortest distance across 3.40 Å (Te–As, the film's atom first); contacts within 1.17 times their covalent radii and 0.7 Å of both atoms' shortest: none", "structure": {"cell_A": [[4.022, 0.0, 0.0], [0.0, 14.653, 0.0], [0.0, 0.0, 71.68]], "symbols": "As Te Te As Te Te As Te Te As As Te Te As Te Te As Te Te As As Te Te As Te Te As Te Te As As Te Te As Te Te As Te Te As As Te Te As Te Te As Te Te As As Te Te As Te Te As Te Te As Se Sb Se Sb Te Se Sb Se Sb Te Se Sb Se Sb Te Se Sb Se Sb Te Se Sb Se Sb Te Se Sb Se Sb Te Se Sb Se Sb Te Se Sb Se Sb Te Se Sb Se Sb Te Se Sb Se Sb Te Se Sb Se Sb Te Se Sb Se Sb Te", "substrate_atoms": 60, "positions_from_the_learned_potential_A": [[2.03, 6.98, 6.8], [0.0, 2.1, 7.64], [0.01, 5.91, 8.23], [2.01, 1.3, 9.61], [2.01, 3.81, 10.71], [4.02, 0.3, 11.37], [4.02, 2.82, 12.46], [4.02, 5.44, 13.92], [2.01, 1.92, 14.39], [2.01, 4.35, 15.42], [4.02, 0.54, 16.67], [4.02, 2.98, 17.7], [0.0, 6.78, 18.17], [2.01, 2.07, 19.63], [2.01, 4.61, 20.72], [4.02, 1.1, 21.37], [4.02, 3.63, 22.45], [4.02, 6.25, 23.91], [2.01, 2.73, 24.38], [2.01, 5.16, 25.41], [4.02, 1.35, 26.66], [4.02, 3.79, 27.69], [2.01, 0.26, 28.16], [2.01, 2.88, 29.62], [2.01, 5.42, 30.66], [0.0, 1.9, 31.38], [4.02, 4.44, 32.43], [4.02, 7.19, 33.68], [2.01, 3.7, 34.42], [2.01, 6.2, 35.17], [0.01, 14.3, 6.8], [2.01, 9.43, 7.64], [2.02, 13.23, 8.23], [4.02, 8.63, 9.61], [0.0, 11.13, 10.71], [2.01, 7.62, 11.37], [2.01, 10.15, 12.46], [2.01, 12.77, 13.92], [4.02, 9.25, 14.39], [0.0, 11.68, 15.42], [2.01, 7.87, 16.67], [2.01, 10.3, 17.7], [2.01, 14.11, 18.17], [0.0, 9.4, 19.63], [4.02, 11.93, 20.72], [2.01, 8.43, 21.37], [2.01, 10.96, 22.45], [2.01, 13.58, 23.91], [4.02, 10.06, 24.38], [0.0, 12.49, 25.41], [2.01, 8.68, 26.66], [2.01, 11.11, 27.69], [0.0, 7.59, 28.16], [0.0, 10.21, 29.62], [0.0, 12.72, 30.77], [2.01, 9.23, 31.36], [2.01, 11.7, 32.52], [2.01, 14.42, 33.94], [0.01, 10.85, 34.49], [0.01, 13.31, 35.36], [0.03, 5.65, 64.88], [2.04, 6.88, 63.39], [2.05, 4.5, 61.57], [0.03, 5.78, 59.73], [0.03, 3.36, 57.96], [2.04, 4.5, 54.96], [0.03, 5.72, 53.46], [0.03, 3.32, 51.65], [2.04, 4.56, 49.81], [0.03, 5.81, 48.04], [0.03, 3.28, 45.04], [2.04, 4.5, 43.54], [0.03, 5.82, 41.74], [0.04, 3.38, 39.95], [2.05, 4.64, 38.22], [2.04, 9.32, 64.88], [0.03, 10.54, 63.39], [0.04, 8.16, 61.57], [2.04, 9.44, 59.73], [2.04, 7.03, 57.96], [0.03, 8.16, 54.96], [2.04, 9.39, 53.46], [2.04, 6.98, 51.65], [0.03, 8.22, 49.81], [2.04, 9.47, 48.04], [2.04, 6.94, 45.04], [0.03, 8.17, 43.54], [2.03, 9.49, 41.72], [2.04, 7.08, 39.86], [0.03, 8.31, 38.09], [0.03, 12.98, 64.88], [2.04, 14.21, 63.39], [2.05, 11.83, 61.57], [0.03, 13.11, 59.73], [0.03, 10.69, 57.96], [2.04, 11.83, 54.96], [0.03, 13.05, 53.46], [0.03, 10.64, 51.65], [2.04, 11.89, 49.81], [0.03, 13.13, 48.04], [0.03, 10.6, 45.04], [2.04, 11.83, 43.54], [0.03, 13.12, 41.7], [0.02, 10.72, 39.85], [2.03, 11.98, 38.1], [2.04, 1.99, 64.88], [0.03, 3.22, 63.39], [0.04, 0.84, 61.57], [2.04, 2.12, 59.73], [2.04, 14.35, 57.96], [0.03, 0.84, 54.96], [2.04, 2.06, 53.46], [2.04, 14.31, 51.65], [0.03, 0.9, 49.81], [2.04, 2.14, 48.04], [2.04, 14.27, 45.04], [0.03, 0.84, 43.54], [2.05, 2.12, 41.75], [2.04, 14.39, 39.82], [0.03, 1.06, 38.11]], "relaxed_positions_A": [[2.03, 6.98, 6.8], [0.0, 2.1, 7.64], [0.01, 5.91, 8.23], [2.01, 1.3, 9.61], [2.01, 3.81, 10.71], [4.02, 0.3, 11.37], [4.02, 2.82, 12.46], [4.02, 5.44, 13.92], [2.01, 1.92, 14.39], [2.01, 4.35, 15.42], [4.02, 0.54, 16.67], [4.02, 2.98, 17.7], [0.0, 6.78, 18.17], [2.01, 2.07, 19.63], [2.01, 4.61, 20.72], [4.02, 1.1, 21.37], [4.02, 3.63, 22.45], [4.02, 6.25, 23.91], [2.01, 2.73, 24.38], [2.01, 5.16, 25.41], [4.02, 1.35, 26.66], [4.02, 3.79, 27.69], [2.01, 0.26, 28.16], [2.01, 2.88, 29.62], [2.01, 5.4, 30.71], [-0.0, 1.89, 31.35], [4.02, 4.39, 32.44], [4.02, 7.13, 33.6], [2.01, 3.64, 34.41], [2.01, 6.15, 35.13], [0.01, 14.3, 6.8], [2.01, 9.43, 7.64], [2.02, 13.23, 8.23], [4.02, 8.63, 9.61], [0.0, 11.13, 10.71], [2.01, 7.62, 11.37], [2.01, 10.15, 12.46], [2.01, 12.77, 13.92], [4.02, 9.25, 14.39], [0.0, 11.68, 15.42], [2.01, 7.87, 16.67], [2.01, 10.3, 17.7], [2.01, 14.11, 18.17], [0.0, 9.4, 19.63], [4.02, 11.93, 20.72], [2.01, 8.43, 21.37], [2.01, 10.96, 22.45], [2.01, 13.58, 23.91], [4.02, 10.06, 24.38], [0.0, 12.49, 25.41], [2.01, 8.68, 26.66], [2.01, 11.11, 27.69], [0.0, 7.59, 28.16], [0.0, 10.21, 29.62], [0.0, 12.7, 30.8], [2.01, 9.22, 31.34], [2.01, 11.67, 32.52], [2.02, 14.37, 33.91], [0.0, 10.81, 34.47], [0.01, 13.26, 35.36], [0.03, 5.64, 64.87], [2.04, 6.87, 63.38], [2.05, 4.49, 61.55], [0.03, 5.77, 59.71], [0.03, 3.35, 57.95], [2.04, 4.49, 54.94], [0.03, 5.71, 53.44], [0.03, 3.3, 51.64], [2.04, 4.55, 49.79], [0.03, 5.79, 48.03], [0.03, 3.26, 45.02], [2.04, 4.49, 43.52], [0.03, 5.81, 41.71], [0.03, 3.37, 39.94], [2.04, 4.64, 38.17], [2.04, 9.3, 64.87], [0.03, 10.53, 63.38], [0.04, 8.15, 61.55], [2.04, 9.43, 59.71], [2.04, 7.01, 57.95], [0.03, 8.15, 54.94], [2.04, 9.37, 53.44], [2.04, 6.97, 51.64], [0.03, 8.21, 49.79], [2.04, 9.46, 48.03], [2.04, 6.93, 45.02], [0.03, 8.15, 43.52], [2.04, 9.49, 41.68], [2.04, 7.06, 39.84], [0.03, 8.31, 38.06], [0.03, 12.97, 64.87], [2.04, 14.19, 63.38], [2.05, 11.81, 61.55], [0.03, 13.09, 59.71], [0.03, 10.68, 57.95], [2.04, 11.81, 54.94], [0.03, 13.04, 53.44], [0.03, 10.63, 51.64], [2.04, 11.87, 49.79], [0.03, 13.12, 48.03], [0.03, 10.59, 45.02], [2.04, 11.82, 43.52], [0.03, 13.12, 41.66], [0.03, 10.72, 39.86], [2.04, 11.98, 38.06], [2.04, 1.98, 64.87], [0.03, 3.2, 63.38], [0.04, 0.82, 61.55], [2.04, 2.1, 59.71], [2.04, 14.34, 57.95], [0.03, 0.82, 54.94], [2.04, 2.05, 53.44], [2.04, 14.29, 51.64], [0.03, 0.88, 49.79], [2.04, 2.13, 48.03], [2.04, 14.25, 45.02], [0.03, 0.83, 43.52], [2.04, 2.12, 41.71], [2.04, 14.38, 39.8], [0.03, 1.05, 38.06]], "largest_force_eV_per_A": 0.012}, "notes_on_the_results": {"warnings": ["The slab of Sb₂TeSe₂ carries a field, by which its levels are put 0.68 eV lower at the interface than in its middle. The values are less sure for that.", "In the slab of Sb₂TeSe₂, the elements' potentials have shifted from the bulk's by amounts that differ by 0.27 eV, and their mean places its edges.", "Alone, the slab of Sb₂TeSe₂ has states deep in its gap, as a face that isn't fully reconstructed does. Its bare levels, the dipole and the work may therefore be far from a real surface's, and so may the line-up where the crystals hardly bond.", "Spin–orbit coupling may close or invert Sb₂TeSe₂'s gap, so its edges may be out by a few tenths of an eV.", "The comparison with measurements had no search of the whole zone, and took every spin–orbit shift from r²SCAN, so it doesn't test how the edges of As₂Te₃ and Sb₂TeSe₂ are found here."], "why_null": "Values of bare_ionisation_energy_eV and bare_electron_affinity_eV that aren't known to be sound are left out."}, "run_times": ["structure search with the learned potential PET-MAD and D3 (120 atoms): 246 s on 16 vCPUs (AMD EPYC).", "r²SCAN+rVV10 potentials and edges of a bulk crystal in our DFT code, 2 runs (5 to 10 atoms): 6 s each on 16 vCPUs (AMD EPYC).", "HSE06 band edges of a bulk crystal in our DFT code, 2 runs (5 to 10 atoms): 19 to 21 s each on 16 vCPUs (AMD EPYC, Intel Xeon).", "r²SCAN+rVV10 relaxation of a slab in our DFT code, 3 runs (60 to 120 atoms): 189 to 1,001 s each on 16 vCPUs (Intel Xeon).", "r²SCAN+rVV10 single point of a slab in our DFT code, 3 runs (60 to 120 atoms): 91 to 279 s each on 16 vCPUs (AMD EPYC, Intel Xeon).", "HSE06 band edges of As₂Te₃, at listed points and over the zone, in our DFT code (10 atoms): 22 s on 16 vCPUs (AMD EPYC).", "HSE06 band edges of As₂Te₃ over the zone, without and with spin–orbit coupling, each started from r²SCAN, in our DFT code (10 atoms): 510 s on 16 vCPUs (Intel Xeon).", "HSE06 band edges of Sb₂TeSe₂, at listed points and over the zone, in our DFT code (5 atoms): 22 s on 16 vCPUs (Intel Xeon).", "HSE06 band edges of Sb₂TeSe₂ over the zone, without and with spin–orbit coupling, each started from r²SCAN, in our DFT code (5 atoms): 251 s on 16 vCPUs (Intel Xeon)."]}